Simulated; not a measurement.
{"material": "I4/mmm Bi₂O₂Se(112) on I4₁/a SrAu₂O₄(101)", "family": "junctions of semiconductors and insulators", "design": {"substrate": "SrAu2O4", "film": "Bi2O2Se", "fit": 1}, "method": "One abrupt interface between two stoichiometric slabs in vacuum, at 0 K, with the film strained to the substrate. Indices are on the axes of each space group's standard setting. Each crystal was relaxed beforehand in r²SCAN+rVV10 in VASP. The learned potential PET-MAD ranked its faces and endings, and with D3 chose the arrangement, and but for magnetic metals and some other magnets set the film's thinning and inner displacements and each slab's far face, which DFT holds as they are. r²SCAN+rVV10 in our DFT code (PAW, 480 eV, dipole correction) relaxed up to 6 Å on each side of the interface, and the same atoms of each slab alone, for up to three pairs of endings. The values are those of the pair with the highest work of separation less the cost of its two cuts, which is the potential's less what the bare slabs gain in DFT. Band edges are those of the unstrained bulk crystals in HSE06, plus any spin–orbit shift, lined up by the atoms' potentials in each slab's middle, and followed to the interface along any field there. The spin–orbit shifts of Bi₂O₂Se are HSE06's own, on that build. They're how far the whole zone's edges move, against the mean potential, when the coupling is turned on. The spin–orbit shifts of SrAu₂O₄ are from r²SCAN in VASP.", "check_against_measurements": {"summary": "The valence offsets were compared with published measurements on 103 pairs, whatever face was measured, and the conduction offsets on 40, many of them derived from measured gaps. They were 0.91 and 0.93 eV off (root mean square). Half of the valence offsets were within 0.38 eV, but 19 missed by over 1 eV, and the worst by 3.9 eV. Sorted afterwards, those with a face that is said to be made neutral by a partly filled plane, or with a warning of a field, did no better than predicting no change, and those with a gap of over 6 eV were about 1.2 eV off. The work and the dipole are unchecked. About a fifth of the library was added after this comparison: most of its magnets, ordered alloys and semimetals, every crystal of over 24 atoms, and those with Pr, Nd or a noble gas.", "properties": {"valence offset": {"bar": "missed, with a mean error in a change of 0.92 eV, against a bar of 0.35 and 1.76 for predicting no change", "least_change_taken_as_resolved": "0.95 eV"}, "conduction offset": {"bar": "missed, with a mean error in a change of 0.70 eV, against a bar of 0.35 and 1.42 for predicting no change", "least_change_taken_as_resolved": "0.95 eV"}}}, "known_limit": "Our DFT code often warns that a k-mesh, which is shifted off Γ, lacks the crystal's symmetry. For 107 bulk crystals with that warning, the HSE06 gaps were within 0.1 eV of VASP's. Its effect on the slabs is untested.", "warnings": ["Nothing tests how far the two crystals would react in time, or whether this interface could be grown. Other faces, endings or oxygen contents can give very different values."], "caution": "Some of these results are doubtful; see the notes after them.", "substrate": {"formula": "SrAu2O4", "space_group": "I4_1/a", "lattice_lengths_A": [6.176, 6.176, 10.201], "face": "(101)", "cells_in_the_ending": 2, "outer_planes_before_relaxing": "Au, Sr₂O₄ at 0.8 Å, O₂ at 1.5 Å, Au₆O₄ at 2.6 Å", "on_the_relaxed_bare_face": "each element's outermost atom lies at a depth of 0.0 Å for Au, 0.2 Å for O and 0.4 Å for Sr", "hse06_gap_eV": 3.13, "r2scan_rvv10_gap_without_spin_orbit_coupling_eV": 1.93, "spin_orbit_coupling_included": true, "bare_ionisation_energy_eV": 6.17, "bare_electron_affinity_eV": 3.04}, "film": {"formula": "Bi2O2Se", "space_group": "I4/mmm", "lattice_lengths_A": [3.884, 3.884, 12.224], "face": "(112)", "cells_in_the_ending": 1, "outer_planes_before_relaxing": "Bi, O₂Se at 0.7 Å, Bi at 1.5 Å, Bi at 2.5 Å", "on_the_relaxed_bare_face": "each element's outermost atom lies at a depth of 0.0 Å for Bi, 0.3 Å for O and 0.4 Å for Se", "note": "The lattice lengths are the unstrained crystal's, and the bare levels the strained film's.", "hse06_gap_eV": 0.86, "r2scan_rvv10_gap_without_spin_orbit_coupling_eV": 0.85, "spin_orbit_coupling_included": true, "bare_ionisation_energy_eV": 5.29, "bare_electron_affinity_eV": 4.43}, "fit": "2 cells of Bi₂O₂Se(112) on 2 of SrAu₂O₄(101), with [11-1] along [1-1-1], in 73.6 Å² and 202 atoms; the film is strained by +4.8% and −4.6% in the plane and +0.5% along its normal", "values": {"valence_offset_eV": 1.21, "conduction_offset_eV": -1.06, "work_of_separation_J_per_m2": 1.71, "shortest_distance_across_A": 2.1, "interface_dipole_eV": 0.33, "alignment": "straddling (type I), with the lower conduction edge in Bi₂O₂Se and the higher valence edge in Bi₂O₂Se"}, "standard_errors": {"valence_offset_eV": 0.05, "conduction_offset_eV": 0.05, "interface_dipole_eV": 0.05}, "definitions": {"valence_offset_eV": "The film's valence edge less the substrate's.", "conduction_offset_eV": "The film's conduction edge less the substrate's.", "work_of_separation_J_per_m2": "The energy to part the interface into two relaxed slabs, with the film still strained.", "shortest_distance_across_A": "The shortest distance between an atom of the substrate and one of the film.", "interface_dipole_eV": "How far joining raises the film's levels against the substrate's, from where a common vacuum level puts them.", "standard_errors": "Rough allowances for tied endings, a field in a slab, charge in r²SCAN's bands or a semimetal's gap on the k-mesh. They aren't statistical, and leave out the method's own error."}, "search": ["the learned potential PET-MAD, with D3's dispersion, relaxed 32 placings of 2 pairs of endings, and has a work of separation of 1.64 J/m² for this one", "SrAu₂O₄(101) is made neutral by a partly filled outer plane, and ends, before relaxing and in 2 cells of its face, in Au, Sr₂O₄ at 0.8 Å, O₂ at 1.5 Å, Au₆O₄ at 2.6 Å", "Bi₂O₂Se ends, before relaxing and in one cell of its face, in Bi, O₂Se at 0.7 Å, Bi at 1.5 Å, Bi at 2.5 Å"], "other_endings": ["in the same DFT with SrAu₂O₄ ending in O, Au at 0.9 Å, Sr₂O₃ at 1.7 Å, O₂ at 2.5 Å, which ranks 0.60 J/m² behind: valence offset +0.93 eV, conduction offset −1.34 eV, dipole −0.38 eV and work of separation 1.03 J/m², with a bare ionisation energy of 6.59 eV for SrAu₂O₄ and Se–O nearest across (its joined cell's furthest atom, of Bi, moved 1.09 Å; less sure, for next to no gap in the joined cell and states deep in a bare slab's gap)"], "bonding": "shortest distance across 2.10 Å (Bi–O, the film's atom first); contacts within 1.17 times their covalent radii and 0.7 Å of both atoms' shortest: Bi–O 5.4 per nm² at 2.10–2.38 Å, Se–Au 1.4 per nm² at 2.42 Å, O–Sr 5.4 per nm² at 2.59–2.91 Å, Bi–Au 1.4 per nm² at 2.71 Å, Se–Sr 1.4 per nm² at 3.05 Å", "structure": {"cell_A": [[3.088, 5.962, 0.0], [-9.263, 5.962, 0.0], [0.0, 0.0, 56.0]], "symbols": "Au Sr Sr O O O O O O O O Au Au Au Au Au Au O O O O O O O O Sr Sr Au Au Sr Sr O O O O O O O O Au Au Au Au Au Au O O O O O O O O Sr Sr Au Au Sr Sr O O O O O O O O Au Au Au Au Au Au O O O O O O O O Sr Sr Au Au Sr Sr O O O O O O O O Au Au Au Au Au Au O O O O O O O O Sr Sr Au Bi O O Se Bi Bi O O Se Bi Bi O O Se Bi Bi O O Se Bi Bi O O Se Bi Bi O O Se Bi Bi O O Se Bi Bi O O Se Bi Bi O O Se Bi Bi O O Se Bi Bi O O Se Bi Bi O O Se Bi Bi O O Se Bi Bi O O Se Bi Bi O O Se Bi Bi O O Se Bi Bi O O Se Bi Bi O O Se Bi", "substrate_atoms": 112, "positions_from_the_learned_potential_A": [[-0.2, 6.24, 6.59], [-3.06, 9.03, 7.06], [0.18, 2.86, 7.05], [-5.22, 5.34, 7.05], [1.48, 5.25, 6.79], [-1.97, 6.84, 7.25], [-7.82, 6.84, 7.36], [-2.05, 4.0, 7.83], [-5.16, 10.0, 7.85], [-1.27, 1.63, 8.69], [-4.41, 7.59, 8.74], [-7.69, 5.66, 8.89], [-3.03, 2.6, 8.87], [-4.6, 5.59, 8.85], [-1.64, 5.65, 8.9], [-6.12, 8.58, 8.88], [1.69, 5.58, 8.78], [-4.76, 3.61, 9.06], [1.42, 3.63, 9.03], [-7.07, 7.2, 10.0], [-0.94, 7.19, 9.98], [-1.34, 4.57, 10.58], [-4.43, 10.52, 10.6], [-4.0, 5.85, 10.79], [2.13, 5.84, 10.76], [-3.1, 8.29, 10.85], [0.0, 2.32, 10.85], [-3.09, 4.24, 11.52], [-6.17, 10.19, 11.51], [-6.18, 6.11, 12.18], [0.0, 6.11, 12.18], [-5.25, 8.56, 12.26], [-2.17, 2.6, 12.26], [-4.84, 3.88, 12.45], [1.34, 3.88, 12.45], [-2.17, 7.23, 13.06], [-8.34, 7.23, 13.06], [-1.34, 4.83, 14.03], [-4.43, 10.8, 14.03], [-7.72, 8.8, 14.16], [-3.09, 5.82, 14.16], [-4.63, 8.8, 14.16], [-1.54, 8.8, 14.16], [-6.18, 11.78, 14.16], [-1.54, 2.84, 14.16], [-4.84, 6.81, 14.29], [1.34, 6.81, 14.29], [2.17, 4.41, 15.25], [-4.01, 4.41, 15.25], [-1.34, 7.76, 15.86], [-7.52, 7.76, 15.86], [-4.01, 9.04, 16.05], [-0.92, 3.08, 16.05], [-6.18, 5.53, 16.14], [-0.0, 5.53, 16.14], [-3.09, 7.42, 16.8], [-0.0, 1.46, 16.8], [-6.18, 9.31, 17.46], [-3.09, 3.35, 17.46], [-8.34, 5.8, 17.54], [-2.17, 5.8, 17.54], [-4.84, 7.08, 17.73], [1.34, 7.08, 17.73], [-5.25, 4.47, 18.35], [0.92, 4.47, 18.35], [-1.34, 8.03, 19.31], [-7.52, 8.03, 19.31], [1.54, 6.04, 19.44], [-3.09, 9.02, 19.44], [-7.72, 6.04, 19.44], [-4.63, 6.04, 19.44], [-0.0, 3.06, 19.44], [-1.54, 6.04, 19.44], [-4.84, 10.0, 19.57], [-1.75, 4.04, 19.57], [-0.92, 1.64, 20.53], [-4.01, 7.61, 20.53], [-4.43, 5.0, 21.15], [1.75, 5.0, 21.15], [-7.1, 6.28, 21.34], [-0.92, 6.28, 21.34], [-6.18, 8.73, 21.42], [-3.09, 2.76, 21.42], [-6.18, 4.64, 22.05], [0.02, 4.69, 22.13], [0.0, 0.54, 22.75], [-3.08, 6.53, 22.74], [1.01, 3.14, 22.91], [-2.19, 8.95, 22.74], [-4.84, 10.26, 22.99], [-1.72, 4.26, 23.04], [-5.25, 7.62, 23.55], [-2.05, 1.67, 23.74], [-4.45, 5.22, 24.52], [1.83, 5.25, 24.96], [-1.51, 3.29, 24.78], [-6.18, 6.2, 24.65], [1.59, 3.24, 24.83], [-4.66, 9.18, 24.66], [0.07, 6.27, 24.83], [-4.66, 3.24, 24.65], [-7.89, 7.22, 24.69], [-1.7, 7.21, 24.81], [-0.99, 4.91, 25.81], [-7.19, 4.83, 25.75], [-4.53, 7.9, 26.2], [-1.23, 2.43, 26.61], [-7.33, 8.88, 26.8], [-4.11, 3.56, 26.5], [-8.75, 6.57, 26.87], [-3.2, 5.85, 26.72], [-3.16, 2.17, 27.67], [0.06, 5.77, 49.41], [2.15, 6.52, 49.08], [-0.1, 7.88, 49.08], [-7.44, 8.93, 49.06], [-1.2, 2.63, 48.43], [-6.25, 11.27, 47.49], [-2.61, 3.14, 46.66], [-0.38, 1.61, 46.65], [0.04, 5.36, 46.68], [-7.58, 8.26, 45.96], [-1.88, 1.91, 44.88], [0.2, 2.65, 44.12], [-2.15, 4.08, 44.14], [-6.38, 10.82, 44.14], [-0.08, 4.81, 43.39], [-8.31, 7.38, 42.36], [-1.6, 5.14, 41.6], [0.69, 3.59, 41.63], [-2.0, 1.39, 41.62], [-6.51, 10.28, 40.87], [-0.84, 3.91, 39.84], [1.24, 4.65, 39.08], [-1.11, 6.09, 39.11], [-8.43, 6.86, 39.1], [0.96, 6.81, 38.35], [-7.27, 9.39, 37.32], [-0.56, 7.14, 36.57], [1.72, 5.6, 36.59], [-0.96, 3.39, 36.58], [-8.56, 6.32, 35.83], [0.2, 5.92, 34.8], [-0.82, 0.69, 34.05], [-3.16, 2.13, 34.07], [-7.39, 8.87, 34.06], [-1.14, 2.81, 33.24], [-6.18, 11.18, 32.35], [-2.56, 3.01, 31.4], [-0.31, 1.47, 31.63], [0.05, 5.37, 31.71], [-7.67, 8.11, 30.66], [-1.91, 1.41, 30.0], [-0.05, 2.32, 29.13], [-2.02, 4.5, 28.64], [-2.03, 7.95, 29.09], [-0.07, 4.08, 27.86], [-4.57, 8.75, 49.41], [-2.48, 9.5, 49.08], [-4.74, 10.86, 49.08], [-2.81, 5.95, 49.06], [-5.83, 5.61, 48.43], [-1.61, 8.29, 47.49], [-7.24, 6.12, 46.66], [-5.01, 4.59, 46.65], [-4.59, 8.34, 46.68], [-2.95, 5.28, 45.96], [-6.51, 4.89, 44.88], [-4.43, 5.63, 44.12], [-6.78, 7.06, 44.14], [-1.75, 7.84, 44.14], [-4.71, 7.79, 43.39], [-3.67, 4.4, 42.36], [-6.23, 8.12, 41.6], [-3.95, 6.57, 41.63], [-6.63, 4.37, 41.62], [-1.88, 7.3, 40.87], [-5.47, 6.89, 39.84], [-3.4, 7.63, 39.08], [-5.74, 9.07, 39.11], [-3.8, 3.88, 39.1], [-3.67, 9.79, 38.35], [-2.64, 6.4, 37.32], [-5.19, 10.12, 36.57], [-2.91, 8.58, 36.59], [-5.6, 6.37, 36.58], [-3.93, 3.34, 35.83], [-4.43, 8.9, 34.8], [-5.45, 3.67, 34.05], [-7.79, 5.11, 34.07], [-2.76, 5.88, 34.06], [-5.64, 5.84, 33.18], [-1.64, 8.41, 32.25], [-7.2, 6.05, 31.43], [-4.94, 4.58, 31.48], [-4.56, 8.36, 31.62], [-2.81, 5.37, 30.38], [-6.25, 4.96, 29.64], [-4.45, 5.83, 29.0], [-6.93, 6.99, 28.8], [-6.59, 10.87, 29.29], [-5.52, 8.46, 27.99]], "relaxed_positions_A": [[-0.2, 6.24, 6.59], [-3.06, 9.03, 7.06], [0.18, 2.86, 7.05], [-5.22, 5.34, 7.05], [1.48, 5.25, 6.79], [-1.97, 6.84, 7.25], [-7.82, 6.84, 7.36], [-2.05, 4.0, 7.83], [-5.16, 10.0, 7.85], [-1.27, 1.63, 8.69], [-4.41, 7.59, 8.74], [-7.69, 5.66, 8.89], [-3.03, 2.6, 8.87], [-4.6, 5.59, 8.85], [-1.64, 5.65, 8.9], [-6.12, 8.58, 8.88], [1.69, 5.58, 8.78], [-4.76, 3.61, 9.06], [1.42, 3.63, 9.03], [-7.07, 7.2, 10.0], [-0.94, 7.19, 9.98], [-1.34, 4.57, 10.58], [-4.43, 10.52, 10.6], [-4.0, 5.85, 10.79], [2.13, 5.84, 10.76], [-3.1, 8.29, 10.85], [0.0, 2.32, 10.85], [-3.09, 4.24, 11.52], [-6.17, 10.19, 11.51], [-6.18, 6.11, 12.18], [0.0, 6.11, 12.18], [-5.25, 8.56, 12.26], [-2.17, 2.6, 12.26], [-4.84, 3.88, 12.45], [1.34, 3.88, 12.45], [-2.17, 7.23, 13.06], [-8.34, 7.23, 13.06], [-1.34, 4.83, 14.03], [-4.43, 10.8, 14.03], [-7.72, 8.8, 14.16], [-3.09, 5.82, 14.16], [-4.63, 8.8, 14.16], [-1.54, 8.8, 14.16], [-6.18, 11.78, 14.16], [-1.54, 2.84, 14.16], [-4.84, 6.81, 14.29], [1.34, 6.81, 14.29], [2.17, 4.41, 15.25], [-4.01, 4.41, 15.25], [-1.34, 7.76, 15.86], [-7.52, 7.76, 15.86], [-4.01, 9.04, 16.05], [-0.92, 3.08, 16.05], [-6.18, 5.53, 16.14], [0.0, 5.53, 16.14], [-3.09, 7.42, 16.8], [0.0, 1.46, 16.8], [-6.18, 9.31, 17.46], [-3.09, 3.35, 17.46], [-8.34, 5.8, 17.54], [-2.17, 5.8, 17.54], [-4.84, 7.08, 17.73], [1.34, 7.08, 17.73], [-5.25, 4.47, 18.35], [0.92, 4.47, 18.35], [-1.34, 8.03, 19.31], [-7.52, 8.03, 19.31], [1.54, 6.04, 19.44], [-3.09, 9.02, 19.44], [-7.72, 6.04, 19.44], [-4.63, 6.04, 19.44], [0.0, 3.06, 19.44], [-1.54, 6.04, 19.44], [-4.84, 10.0, 19.57], [-1.75, 4.04, 19.57], [-0.92, 1.64, 20.53], [-4.01, 7.61, 20.53], [-4.43, 5.0, 21.15], [1.75, 5.0, 21.15], [-7.1, 6.28, 21.34], [-0.92, 6.28, 21.34], [-6.18, 8.73, 21.42], [-3.09, 2.76, 21.42], [-6.18, 4.64, 22.06], [0.02, 4.69, 22.11], [0.0, 0.55, 22.72], [-3.08, 6.53, 22.72], [1.01, 3.14, 22.88], [-2.18, 8.97, 22.78], [-4.84, 10.27, 22.99], [-1.72, 4.28, 23.03], [-5.24, 7.63, 23.56], [-2.06, 1.69, 23.73], [-4.45, 5.22, 24.54], [1.81, 5.27, 24.91], [-1.52, 3.31, 24.77], [-6.18, 6.21, 24.66], [1.58, 3.25, 24.79], [-4.66, 9.2, 24.66], [0.07, 6.28, 24.81], [-4.66, 3.23, 24.68], [-7.89, 7.24, 24.66], [-1.7, 7.22, 24.82], [-0.99, 4.92, 25.81], [-7.2, 4.84, 25.75], [-4.52, 7.92, 26.21], [-1.28, 2.46, 26.61], [-7.35, 8.93, 26.77], [-4.1, 3.56, 26.52], [-8.76, 6.61, 26.82], [-3.2, 5.89, 26.69], [-3.14, 2.25, 27.72], [0.05, 5.81, 49.36], [2.14, 6.56, 49.03], [-0.11, 7.92, 49.02], [-7.45, 8.97, 49.0], [-1.21, 2.67, 48.38], [-6.25, 11.31, 47.44], [-2.62, 3.18, 46.61], [-0.38, 1.65, 46.6], [0.03, 5.4, 46.63], [-7.59, 8.3, 45.91], [-1.89, 1.95, 44.83], [0.19, 2.69, 44.07], [-2.16, 4.12, 44.09], [-6.39, 10.86, 44.08], [-0.09, 4.85, 43.34], [-8.31, 7.42, 42.31], [-1.61, 5.18, 41.55], [0.68, 3.63, 41.57], [-2.01, 1.43, 41.56], [-6.52, 10.32, 40.82], [-0.85, 3.95, 39.79], [1.23, 4.69, 39.03], [-1.12, 6.13, 39.05], [-8.44, 6.9, 39.05], [0.95, 6.85, 38.3], [-7.28, 9.43, 37.27], [-0.57, 7.18, 36.51], [1.71, 5.64, 36.54], [-0.97, 3.43, 36.53], [-8.57, 6.36, 35.78], [0.19, 5.96, 34.75], [-0.82, 0.73, 33.99], [-3.17, 2.17, 34.02], [-7.4, 8.91, 34.01], [-1.15, 2.8, 33.24], [-6.16, 11.18, 32.3], [-2.55, 3.02, 31.28], [-0.34, 1.5, 31.55], [0.03, 5.52, 31.6], [-7.66, 8.13, 30.63], [-1.87, 1.41, 29.96], [-0.05, 2.37, 29.1], [-2.02, 4.54, 28.59], [-2.07, 8.01, 29.05], [-0.08, 4.12, 27.83], [-4.58, 8.79, 49.36], [-2.49, 9.54, 49.03], [-4.74, 10.9, 49.02], [-2.82, 5.99, 49.0], [-5.84, 5.65, 48.38], [-1.62, 8.33, 47.44], [-7.25, 6.16, 46.61], [-5.02, 4.63, 46.6], [-4.6, 8.38, 46.63], [-2.95, 5.32, 45.91], [-6.52, 4.93, 44.83], [-4.44, 5.67, 44.07], [-6.79, 7.1, 44.09], [-1.76, 7.88, 44.08], [-4.72, 7.83, 43.34], [-3.68, 4.44, 42.31], [-6.24, 8.16, 41.55], [-3.95, 6.61, 41.57], [-6.64, 4.41, 41.56], [-1.88, 7.34, 40.82], [-5.48, 6.93, 39.79], [-3.4, 7.67, 39.03], [-5.75, 9.11, 39.05], [-3.81, 3.92, 39.05], [-3.68, 9.83, 38.3], [-2.64, 6.44, 37.27], [-5.2, 10.16, 36.51], [-2.92, 8.62, 36.54], [-5.6, 6.41, 36.53], [-3.93, 3.38, 35.78], [-4.44, 8.94, 34.75], [-5.45, 3.71, 33.99], [-7.8, 5.15, 34.02], [-2.77, 5.92, 34.01], [-5.64, 5.84, 33.17], [-1.67, 8.43, 32.2], [-7.21, 6.1, 31.39], [-4.95, 4.61, 31.44], [-4.57, 8.44, 31.51], [-2.85, 5.34, 30.35], [-6.28, 4.99, 29.6], [-4.45, 5.82, 28.95], [-6.92, 7.04, 28.77], [-6.57, 10.99, 29.26], [-5.55, 8.53, 27.93]], "largest_force_eV_per_A": 0.058}, "notes_on_the_results": {"warnings": ["The slab of SrAu₂O₄ carries a field, by which its levels are put 0.36 eV lower at the interface than in its middle. The values are less sure for that.", "Alone, the slab of SrAu₂O₄ has states deep in its gap, as a face that isn't fully reconstructed does. Its bare levels, the dipole and the work may therefore be far from a real surface's, and so may the line-up where the crystals hardly bond.", "The joined cell has next to no gap in r²SCAN, so the offsets depend on how the states there are filled.", "The crystals have begun to react or mix, and the values include that. These atoms have lost at least half of their shortest bonds to their own crystal, and are bonded to the other: 1 Bi of Bi₂O₂Se (from O to O).", "The comparison with measurements had no search of the whole zone, and took every spin–orbit shift from r²SCAN, so it doesn't test how the edges of Bi₂O₂Se are found here."]}, "run_times": ["structure search with the learned potential PET-MAD and D3 (202 atoms): 800 s on 16 vCPUs (AMD EPYC).", "r²SCAN+rVV10 potentials and edges of a bulk crystal in our DFT code, 2 runs (5 to 14 atoms): 5 to 7 s each on 16 vCPUs (AMD EPYC).", "HSE06 band edges of a bulk crystal in our DFT code, 2 runs (5 to 14 atoms): 6 to 14 s each on 16 vCPUs (AMD EPYC).", "r²SCAN+rVV10 relaxation of a slab in our DFT code, 5 runs (90 to 202 atoms): 186 to 2,473 s each on 16 vCPUs (Intel Xeon).", "r²SCAN+rVV10 single point of a slab in our DFT code, 5 runs (90 to 202 atoms): 73 to 570 s each on 16 vCPUs (Intel Xeon).", "HSE06 band edges of SrAu₂O₄, at listed points and over the zone, in our DFT code (14 atoms): 34 s on 16 vCPUs (Intel Xeon).", "HSE06 band edges of Bi₂O₂Se, at listed points and over the zone, in our DFT code (5 atoms): 14 s on 16 vCPUs (AMD EPYC).", "HSE06 band edges of Bi₂O₂Se over the zone, without and with spin–orbit coupling, each started from r²SCAN, in our DFT code (5 atoms): 34 s on 16 vCPUs (Intel Xeon)."]}